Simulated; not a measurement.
{"material": "P6/mmm SrPd₅(10-10) on R-3c Ga₂O₃(10-11)", "family": "metals on semiconductors and insulators", "design": {"substrate": "Ga2O3 R-3c", "film": "SrPd5", "fit": 1}, "method": "One abrupt interface between two stoichiometric slabs in vacuum, at 0 K, with the film strained to the substrate. Indices are on the axes of each space group's standard setting. Each crystal was relaxed beforehand in r²SCAN+rVV10 in VASP. The learned potential PET-MAD ranked its faces and endings, and with D3 chose the arrangement, and but for magnetic metals and some other magnets set the film's thinning and inner displacements and each slab's far face, which DFT holds as they are. r²SCAN+rVV10 in our DFT code (PAW, 480 eV, dipole correction) relaxed up to 6 Å on each side of the interface, and the same atoms of each slab alone, for up to three pairs of endings. The values are those of the pair with the highest work of separation less the cost of its two cuts, which is the potential's less what the bare slabs gain in DFT. Band edges are those of the unstrained bulk crystals in HSE06, plus any spin–orbit shift from r²SCAN in VASP, lined up by the atoms' potentials in each slab's middle, and followed to the interface along any field there.", "check_against_measurements": {"summary": "The barriers were compared with published measurements on 249 pairs, whatever face was measured and with a pair's two barriers related by its measured gap, and were 0.45 eV off for electrons and 0.53 for holes (root mean square), with the largest misses on wide gaps. Their differences between two substrates under one metal beat predicting none, though for electrons only narrowly without the gaps of over 5 eV, but those between two metals on one substrate didn't: they were 0.44 eV off against 0.38, though 70% of those measured at 0.2 eV or more had the right sign. The works were compared with those of 62 pairs, mostly from liquid drops on ceramics or glass and then raised by 28% (the median by which the solid metals' calculated surface energies exceed their liquids' measured surface tensions), and were 0.76 J/m² too high on average, most of all on nitrides, SiC and diamond, and their differences were worse than predicting none (1.04 against 0.54 J/m²). The dipole is unchecked. Where two metals' barriers were calculated to differ by 0.65 eV or more, the measured difference was typically a third of that, so a ranking of metals is the calculation's, and may not hold in real contacts. The 25 electron barriers that were calculated at 0.6 eV or less, with 1.5 eV or more for holes, were 0.5 eV too low on average. About a fifth of the library was added after this comparison: most of its magnets, ordered alloys and semimetals, every crystal of over 24 atoms, and those with Pr, Nd or a noble gas. Eleven electron barriers with those metals, seven of them Cr's, were then 0.77 eV off, or 0.43 without Cr on BN, which was 2.2 eV too low. Three more were stopped unfinished.", "properties": {"electron barrier": {"bar": "missed, with an error in a change of substrate of 0.63 eV, against a bar of 0.40 and 1.31 for predicting no change", "least_change_taken_as_resolved": "0.65 eV"}, "hole barrier": {"bar": "missed, with an error in a change of substrate of 0.80 eV, against a bar of 0.40 and 1.71 for predicting no change", "least_change_taken_as_resolved": "0.8 eV"}}, "failed": {"a barrier's change between two metals on one substrate": "an error of 0.44 eV, against a bar of 0.40 and 0.38 for predicting no change", "work of separation": "an error in a change of 1.04 J/m², against a bar of 0.45 and 0.54 for predicting no change"}}, "known_limit": "Against measurements of liquid metals on crystals with a gap, this method's works of separation did worse than predicting no change. They are those of ideal, clean faces, and can be many times the measured ones, above all on diamond, SiC and nitrides. Our DFT code often warns that a k-mesh, which is shifted off Γ, lacks the crystal's symmetry. For 107 bulk crystals with that warning, the HSE06 gaps were within 0.1 eV of VASP's. Its effect on the slabs is untested.", "warnings": ["Nothing tests how far the two crystals would react in time, or whether this interface could be grown. Other faces, endings or oxygen contents can give very different values."], "caution": "Some of these results are doubtful; see the notes after them.", "substrate": {"formula": "Ga2O3", "space_group": "R-3c", "lattice_lengths_A": [4.985, 4.985, 13.421], "face": "(10-11)", "cells_in_the_ending": 1, "outer_planes_before_relaxing": "O, Ga at 0.4 Å, O at 0.8 Å, Ga at 1.2 Å", "on_the_relaxed_bare_face": "each element's outermost atom lies at a depth of 0.0 Å for O and 0.7 Å for Ga", "hse06_gap_eV": 4.63, "r2scan_rvv10_gap_without_spin_orbit_coupling_eV": 3.53, "spin_orbit_coupling_included": true, "bare_ionisation_energy_eV": 9.11, "bare_electron_affinity_eV": 4.48}, "film": {"formula": "SrPd5", "space_group": "P6/mmm", "lattice_lengths_A": [5.387, 5.387, 4.39], "face": "(10-10)", "cells_in_the_ending": 1, "outer_planes_before_relaxing": "SrPd, Pd at 1.6 Å, Pd₂ at 2.3 Å", "on_the_relaxed_bare_face": "each element's outermost atom lies at a depth of 0.0 Å for Pd and 0.2 Å for Sr", "note": "The lattice lengths are the unstrained crystal's, and the bare levels the strained film's.", "bare_work_function_eV": 3.02}, "fit": "2 cells of SrPd₅(10-10) on 2 of Ga₂O₃(10-11), with [1-210] along [1-10-1], in 46.9 Å² and 126 atoms; the film is strained by +3.4% and −4.2% in the plane and +0.7% along its normal", "values": {"electron_barrier_eV": 0.9, "hole_barrier_eV": 3.73, "work_of_separation_J_per_m2": 1.89, "shortest_distance_across_A": 2.18, "interface_dipole_eV": -2.36}, "standard_errors": {}, "definitions": {"electron_barrier_eV": "The substrate's conduction edge less the Fermi level.", "hole_barrier_eV": "The Fermi level less the substrate's valence edge.", "work_of_separation_J_per_m2": "The energy to part the interface into two relaxed slabs, with the film still strained.", "shortest_distance_across_A": "The shortest distance between an atom of the substrate and one of the film.", "interface_dipole_eV": "How far joining raises the film's levels against the substrate's, from where a common vacuum level puts them."}, "search": ["the learned potential PET-MAD, with D3's dispersion, relaxed 32 placings of 2 pairs of endings, and has a work of separation of 1.93 J/m² for this one", "Ga₂O₃ ends, before relaxing and in one cell of its face, in O, Ga at 0.4 Å, O at 0.8 Å, Ga at 1.2 Å", "SrPd₅ ends, before relaxing and in one cell of its face, in SrPd, Pd at 1.6 Å, Pd₂ at 2.3 Å"], "other_endings": ["in the same DFT with SrPd₅ ending in Pd, Pd₂ at 0.8 Å, Pd at 1.6 Å, which ranks 0.37 J/m² behind: electron barrier 1.26 eV, hole barrier 3.37 eV, dipole −0.42 eV and work of separation 1.52 J/m², with a bare work function of 5.32 eV for SrPd₅ and Pd–O nearest across (its joined cell's furthest atom, of Pd, moved 0.43 Å)"], "bonding": "shortest distance across 2.18 Å (Pd–O, the film's atom first); contacts within 1.17 times their covalent radii and 0.7 Å of both atoms' shortest: Pd–O 2.1 per nm² at 2.18 Å, Sr–O 10.7 per nm² at 2.37–2.92 Å, Pd–Ga 6.4 per nm² at 2.41–3.01 Å, Sr–Ga 4.3 per nm² at 3.04–3.06 Å", "structure": {"cell_A": [[2.493, 4.7, 0.0], [-7.478, 4.7, 0.0], [0.0, 0.0, 46.08]], "symbols": "O Ga O Ga O O Ga O Ga O O Ga O Ga O O Ga O Ga O O Ga O Ga O O Ga O Ga O O Ga O Ga O O Ga O Ga O O Ga O Ga O O Ga O Ga O O Ga O Ga O O Ga O Ga O O Ga O Ga O O Ga O Ga O O Ga O Ga O O Ga O Ga O O Ga O Ga O O Ga O Ga O Pd Pd Pd Pd Sr Pd Pd Pd Pd Pd Sr Pd Pd Pd Pd Pd Sr Pd Pd Pd Pd Pd Sr Pd Pd Pd Pd Pd Sr Pd Pd Pd Pd Pd Sr Pd", "substrate_atoms": 90, "positions_from_the_learned_potential_A": [[1.04, 4.53, 7.03], [-4.93, 8.63, 7.78], [-1.2, 2.56, 7.89], [-4.69, 5.67, 8.24], [-6.52, 5.42, 8.53], [-5.77, 7.85, 9.34], [0.03, 2.32, 9.44], [-3.9, 5.65, 10.01], [-4.99, 8.99, 10.59], [-0.74, 3.58, 10.78], [-6.7, 6.02, 11.25], [-4.98, 5.3, 11.6], [1.49, 3.94, 12.12], [0.0, 2.58, 12.5], [-4.23, 6.54, 12.87], [-0.76, 4.33, 13.31], [-4.99, 8.28, 13.69], [0.98, 2.24, 14.12], [-4.99, 5.59, 14.55], [-3.25, 4.85, 14.93], [-4.23, 7.34, 15.37], [0.0, 1.89, 15.74], [-5.97, 5.25, 16.18], [-4.99, 8.6, 16.61], [0.76, 3.16, 16.98], [-3.25, 5.65, 17.42], [-4.99, 4.91, 17.8], [-1.51, 3.56, 18.23], [0.0, 2.22, 18.66], [-5.74, 6.17, 19.04], [0.76, 3.96, 19.48], [-4.98, 7.93, 19.85], [-0.98, 1.86, 20.28], [-5.0, 5.22, 20.69], [-1.72, 4.43, 21.07], [-5.75, 6.98, 21.58], [0.01, 1.51, 21.85], [-4.01, 4.88, 22.29], [-4.94, 8.19, 22.87], [-0.8, 2.71, 23.21], [-6.58, 5.16, 23.72], [0.02, 4.51, 23.88], [1.39, 3.19, 24.44], [0.03, 1.78, 24.75], [-3.87, 5.71, 25.36], [-3.95, 4.53, 7.03], [-2.44, 3.93, 7.78], [-3.69, 7.26, 7.89], [0.3, 5.67, 8.24], [-1.53, 5.42, 8.53], [-3.28, 3.15, 9.34], [-2.47, 7.02, 9.44], [-1.4, 0.95, 10.01], [-2.5, 4.29, 10.59], [-3.23, 8.27, 10.78], [-1.72, 6.02, 11.25], [0.01, 5.3, 11.6], [-3.5, 3.94, 12.12], [-2.49, 7.28, 12.5], [-1.74, 1.84, 12.87], [-5.74, 4.33, 13.31], [-2.49, 3.58, 13.69], [-1.51, 6.94, 14.12], [0.0, 5.59, 14.55], [1.74, 4.85, 14.93], [-1.74, 2.64, 15.37], [-2.49, 6.59, 15.74], [-0.98, 5.25, 16.18], [-2.49, 3.9, 16.61], [-4.23, 3.16, 16.98], [-0.76, 0.95, 17.42], [0.0, 4.91, 17.8], [-4.01, 8.26, 18.23], [-2.49, 6.92, 18.66], [-0.76, 6.17, 19.04], [-4.23, 3.96, 19.48], [-2.5, 3.22, 19.81], [-3.48, 6.58, 20.28], [-0.01, 5.22, 20.7], [-6.72, 4.48, 21.13], [-3.26, 2.24, 21.52], [-2.51, 6.21, 21.87], [1.03, 4.89, 22.36], [-2.52, 3.51, 22.73], [-3.24, 7.43, 23.19], [-1.74, 5.22, 23.46], [-4.75, 4.69, 24.02], [-3.47, 3.25, 24.39], [-2.27, 6.58, 24.71], [-0.29, 5.34, 25.49], [-5.57, 6.95, 39.05], [0.66, 4.59, 38.43], [-0.58, 2.26, 38.43], [-6.81, 4.6, 37.76], [-5.57, 6.96, 36.1], [-1.2, 1.08, 36.1], [-6.81, 4.6, 34.56], [-0.58, 2.26, 33.78], [0.67, 4.61, 33.77], [-5.57, 6.96, 32.98], [-6.82, 4.58, 31.43], [0.03, 3.43, 31.44], [-5.63, 6.89, 29.93], [0.77, 4.58, 29.09], [-0.63, 2.33, 29.07], [-6.69, 4.87, 28.28], [-5.29, 7.2, 26.74], [-1.17, 1.16, 26.72], [-1.83, 4.6, 39.05], [-3.08, 6.94, 38.43], [-4.32, 4.61, 38.43], [-3.07, 2.25, 37.76], [-1.83, 4.61, 36.1], [-4.94, 3.43, 36.1], [-3.07, 2.25, 34.56], [-4.32, 4.61, 33.78], [-3.07, 6.96, 33.77], [-1.83, 4.61, 32.98], [-3.06, 2.28, 31.44], [-3.68, 5.79, 31.45], [-1.76, 4.66, 29.87], [-3.17, 6.98, 29.11], [-4.26, 4.53, 29.17], [-3.18, 2.03, 28.38], [-2.07, 4.21, 26.66], [-4.95, 3.41, 26.79]], "relaxed_positions_A": [[1.04, 4.53, 7.03], [-4.93, 8.63, 7.78], [-1.2, 2.56, 7.89], [-4.69, 5.67, 8.24], [-6.52, 5.42, 8.53], [-5.77, 7.85, 9.34], [0.03, 2.32, 9.44], [-3.9, 5.65, 10.01], [-4.99, 8.99, 10.59], [-0.74, 3.58, 10.78], [-6.7, 6.02, 11.25], [-4.98, 5.3, 11.6], [1.49, 3.94, 12.12], [0.0, 2.58, 12.5], [-4.23, 6.54, 12.87], [-0.76, 4.33, 13.31], [-4.99, 8.28, 13.69], [0.98, 2.24, 14.12], [-4.99, 5.59, 14.55], [-3.25, 4.85, 14.93], [-4.23, 7.34, 15.37], [0.0, 1.89, 15.74], [-5.97, 5.25, 16.18], [-4.99, 8.6, 16.61], [0.76, 3.16, 16.98], [-3.25, 5.65, 17.42], [-4.99, 4.91, 17.8], [-1.51, 3.56, 18.23], [0.0, 2.22, 18.66], [-5.74, 6.17, 19.04], [0.76, 3.96, 19.48], [-4.98, 7.93, 19.88], [-0.97, 1.85, 20.28], [-5.0, 5.22, 20.7], [-1.72, 4.44, 21.03], [-5.74, 6.99, 21.58], [0.02, 1.51, 21.87], [-4.01, 4.89, 22.29], [-4.94, 8.19, 22.91], [-0.8, 2.72, 23.2], [-6.59, 5.2, 23.68], [-0.0, 4.5, 23.88], [1.39, 3.22, 24.47], [0.0, 1.78, 24.78], [-3.86, 5.67, 25.32], [-3.95, 4.53, 7.03], [-2.44, 3.93, 7.78], [-3.69, 7.26, 7.89], [0.3, 5.67, 8.24], [-1.53, 5.42, 8.53], [-3.28, 3.15, 9.34], [-2.47, 7.02, 9.44], [-1.4, 0.95, 10.01], [-2.5, 4.29, 10.59], [-3.23, 8.27, 10.78], [-1.72, 6.02, 11.25], [0.01, 5.3, 11.6], [-3.5, 3.94, 12.12], [-2.49, 7.28, 12.5], [-1.74, 1.84, 12.87], [-5.74, 4.33, 13.31], [-2.49, 3.58, 13.69], [-1.51, 6.94, 14.12], [0.0, 5.59, 14.55], [1.74, 4.85, 14.93], [-1.74, 2.64, 15.37], [-2.49, 6.59, 15.74], [-0.98, 5.25, 16.18], [-2.49, 3.9, 16.61], [-4.23, 3.16, 16.98], [-0.76, 0.95, 17.42], [0.0, 4.91, 17.8], [-4.01, 8.26, 18.23], [-2.49, 6.92, 18.66], [-0.76, 6.17, 19.04], [-4.23, 3.96, 19.48], [-2.5, 3.21, 19.82], [-3.48, 6.59, 20.28], [-0.01, 5.22, 20.72], [-6.72, 4.49, 21.12], [-3.26, 2.26, 21.49], [-2.52, 6.25, 21.89], [1.02, 4.9, 22.36], [-2.51, 3.52, 22.72], [-3.23, 7.48, 23.21], [-1.74, 5.23, 23.39], [-4.77, 4.62, 24.01], [-3.44, 3.22, 24.37], [-2.16, 6.49, 24.78], [-0.47, 5.32, 25.47], [-5.6, 6.92, 39.06], [0.63, 4.56, 38.44], [-0.61, 2.24, 38.44], [-6.84, 4.58, 37.77], [-5.61, 6.93, 36.11], [-1.24, 1.05, 36.11], [-6.84, 4.58, 34.57], [-0.61, 2.23, 33.79], [0.63, 4.58, 33.78], [-5.6, 6.93, 32.99], [-6.85, 4.53, 31.44], [0.0, 3.4, 31.45], [-5.67, 6.82, 29.97], [0.74, 4.54, 29.08], [-0.66, 2.29, 29.08], [-6.72, 4.85, 28.25], [-5.25, 7.13, 26.74], [-1.25, 1.12, 26.72], [-1.86, 4.57, 39.06], [-3.11, 6.91, 38.44], [-4.35, 4.59, 38.44], [-3.1, 2.23, 37.77], [-1.87, 4.58, 36.11], [-4.98, 3.4, 36.11], [-3.11, 2.23, 34.57], [-4.35, 4.58, 33.79], [-3.11, 6.93, 33.78], [-1.86, 4.58, 32.99], [-3.09, 2.26, 31.47], [-3.71, 5.76, 31.46], [-1.79, 4.66, 29.92], [-3.22, 6.97, 29.12], [-4.3, 4.5, 29.19], [-3.22, 2.01, 28.42], [-2.09, 4.18, 26.77], [-4.93, 3.44, 26.77]], "largest_force_eV_per_A": 0.065}, "notes_on_the_results": {"warnings": ["The joined cell has rearranged, moving an atom of O in Ga₂O₃ by 1.3 Å, and another search could end elsewhere."]}, "run_times": ["structure search with the learned potential PET-MAD and D3 (126 atoms): 456 s on 16 vCPUs (AMD EPYC).", "r²SCAN+rVV10 potentials and edges of a bulk crystal in our DFT code (10 atoms): 5 s on 16 vCPUs (AMD EPYC).", "HSE06 band edges of a bulk crystal in our DFT code (10 atoms): 7 s on 16 vCPUs (AMD EPYC).", "r²SCAN+rVV10 relaxation of a slab in our DFT code, 5 runs (36 to 126 atoms): 50 to 995 s each on 16 vCPUs (AMD EPYC, Intel Xeon).", "r²SCAN+rVV10 single point of a slab in our DFT code, 5 runs (36 to 126 atoms): 42 to 712 s each on 16 vCPUs (AMD EPYC, Intel Xeon)."]}